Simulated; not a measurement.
{"series": "Thermal ALD on W(110) with O3", "what_changes": "the metal's precursor", "about": "These values are gathered from the members' own records, and the series may have further members that aren't given here. A pair of members is compared in the methods that have both. The methods disagree on it if two put it in opposite orders, each by more than any stated margin, and it's otherwise too close to tell if one is within that margin. Signs are counted likewise. A percentage is null where the mean size is within the margin. Agreement between methods doesn't show that they're right.", "quantities": [{"quantity": "the lowest temperature at which the film grows, limited or not, in K", "methods_and_checks": ["Our own mean-field simulations of thermal ALD on one face of the film, every 25 °C from 50 to 650 °C, with rate constants from plane-wave DFT: rev-vdW-DF2's structures and vibrations, and each functional's single points. Doses are 10 Pa of the precursor for 2 s and 100 Pa of each co-reactant for 10 s. optB88-vdW is close kin to rev-vdW-DF2, and RPBE has no dispersion, which can give a molecule a false barrier to landing. The model has only the film's own surface and buries free carbon only where a quantity says so, so it can miss the decomposition that ends a real window. It assumes that by-products never return, so that an uphill cycle can run, that a dose of Si or B limits itself, and that just one layer of a compound film can react in a cycle, and mixes freely. It also assumes that H and a co-reactant's own species don't crowd the precursor's, though in DFT's layers they do. Many windows rest on that, so a note gives rev-vdW-DF2's value with shared crowding where it differs. Each cycle has its own list of steps, whose choice can change a carbon-bearing precursor's growth hundreds of times, and decide whether there is any. A full layer can jam, since a step's products need their whole size in it, which can give a false lack of growth. Growth can be very sensitive to those sizes: making one residue 7% smaller cut one cycle's a hundredfold, and giving fragments that differ only in H their own sizes, in place of one, moved some onsets by over 200 K, in several functionals alike. Growth counts as the film's where it's near its composition, the precursor doesn't go on depositing with its residues, and no one foreign solid stays favoured, with over one atom a nm² of its foreign elements on the face, through all the doses (in unlimited growth, the precursor's) of the last cycle, or of most of the last ones where they swing. One usually is after some dose, so a real film may be impure. Growth doesn't count as self-limited where a longer dose of the precursor, or of a co-reactant with Al or Zn, was found to raise the deposit steeply, to several layers. All four functionals put every checked deposition from a halide, a carbonyl or RuO4 too far uphill, by about half of its enthalpy's mean size, so a lack of growth, or etching, may be false even where they agree. This model missed our pass mark against published processes (70% of each outcome right, and temperatures within 50 K, better than guessing their median and 75% in order). So did an earlier version, whose cases guided its changes. It ran at its own doses, on flat faces, and is fitted to no case, but wasn't built blind to any. Growth counted, self-limited or not, at any temperature that the paper tried, unless one foreign solid stayed favoured. The figures are rev-vdW-DF2's. Its new cases are too few for a pass. Of 6 processes that grew the metal, it grew it in 3, but all of those are just old cases with one more dose. In 6 that grew an oxide or a nitride, it grew no metal, but nothing else either. For 7 precursors, its temperatures of decomposition were a mean 219 K from the published ones (42% of the absolute temperature; +162 K with its sign), or 120 K (23%; +40 K) if their carbon can become graphite, against 85 K for guessing their median. Many of the published ones are only upper bounds, and one is disputed. On the old cases, which are no test of the changes, it grew the metal in 19 of the 24 that did (RPBE in 4, and rev-vdW-DF2 in 2 if every adsorbate crowds every other), and wrongly in 3 of the 11 that didn't. It was off by 78 K (16%; +58 K) in 18 lowest reported temperatures of growth, against 47 K for guessing, and by 267 K (50%; +255 K) in 8 of decomposition, or 126 K (24%; +37 K) with graphite, against 86 K. Temperatures outside 50 to 650 °C count as those ends, and without graphite 9 of the 15 precursors didn't decompose below 650 °C. Most of the processes that grew the metal burn the ligands of Ru, Rh or Ir, and none confirms the model's growth from a chloride, or of a silicide or an aluminide. The model also missed our pass mark on published processes for Co, Cu, Ni, Pt, W and four nitrides, with no silicide or aluminide among them. They were listed beforehand, but the model was then changed after runs on closely related cycles, and a few weren't calculated. In rev-vdW-DF2 it grew the metal in 13 of 15 that did (7 if every adsorbate crowds every other, and 4 in RPBE), though two of those were only a Cu precursor's own decomposition. The count stayed at 13 until more of nitrogen's steps were added, which made it 14, but that came after these results had been seen, so the gain is no test. It grew the metal in just 2 of 12 more that had been set aside as poorer tests. It grew a conducting nitride in 2 of 10 that did, and only from 450 °C. Of 28 that gave an oxide, another nitride or nothing, it wrongly grew the conductor in 11 (4 with that crowding), and nothing in 14. With O₂ or O₃ as the only co-reactant, all 12 processes of Co, Cu, Ni and W really gave oxides, but it gave the metal in 7. It was off by a mean 122 K (23% of the absolute temperature; +89 K with its sign) in 11 lowest reported temperatures of growth, most of all on the nitrides, against 79 K for guessing their median. In 11 temperatures of decomposition, many only bounds and none on Cu or Ni, it was off by 264 K (51%; +264 K), or 135 K (26%; +84 K) with graphite, against 66 K. Those figures count as 650 °C the 2 that didn't grow below that, and the 7 that didn't decompose (1 with graphite)."], "members": [{"member": "W((CH3)3CN)2(N(CH3)2)2", "note": "None up to 923 K in RPBE. With shared crowding, none. At 475 °C rev-vdW-DF2 favours solid WC after W((CH3)3CN)2(N(CH3)2)2, by 0.25 eV an atom; and W17O47 after O3, by 1.75 eV an atom. The model keeps such atoms on top, for another dose to remove, so a real film may be less pure, or that solid. With O2 or O3 alone, all 12 checked published processes of Co, Cu, Ni and W gave oxides, which can't grow in these cycles, so the growth of metallic W is probably false. The precursor's carbon has no sink in the model's main runs, so any that stays shuts the face, and limits the growth by assumption. A lack of deposition by the precursor alone, or a window's upper end, is therefore no sign that it's stable. In the other limit, if its carbon can also become graphite with no barrier, which may be too easy, the precursor alone first goes on depositing at 450 °C in rev-vdW-DF2. Only bare C atoms and chains become graphite, so any other fragments can jam the face, and delay that by over 100 K. Near or below the simulated amounts of O*, DFT's layers rebuild the face or react, so their saturation is unsure, and a real face may go on reacting.", "rev-vdW-DF2": 748.0, "r²SCAN+rVV10": 798.0, "optB88-vdW": 748.0}, {"member": "W(C6H6)2", "note": "With shared crowding, none. The cycles already deposit from 648 K in rev-vdW-DF2 (solid W17O47), 698 K in r²SCAN+rVV10 (solid W17O47) and 623 K in optB88-vdW (solid W17O47), and only the favouring of that solid keeps this from counting. How much of it would form wasn't calculated. At 400 °C rev-vdW-DF2 favours solid WC after W(C6H6)2, by 0.41 eV an atom; and W17O47 after O3, by 1.81 eV an atom. The model keeps such atoms on top, for another dose to remove, so a real film may be less pure, or that solid. With O2 or O3 alone, all 12 checked published processes of Co, Cu, Ni and W gave oxides, which can't grow in these cycles, so the growth of metallic W is probably false. The precursor's carbon has no sink in the model's main runs, so any that stays shuts the face, and limits the growth by assumption. A lack of deposition by the precursor alone, or a window's upper end, is therefore no sign that it's stable. In the other limit, if its carbon can also become graphite with no barrier, which may be too easy, the precursor alone first goes on depositing at 200 °C in rev-vdW-DF2. Only bare C atoms and chains become graphite, so any other fragments can jam the face, and delay that by over 100 K. Near or below the simulated amounts of O*, DFT's layers rebuild the face or react, so their saturation is unsure, and a real face may go on reacting.", "rev-vdW-DF2": 673.0, "r²SCAN+rVV10": 773.0, "optB88-vdW": 648.0, "RPBE": 923.0}, {"member": "W(CH3)6", "note": "None up to 923 K in RPBE. With shared crowding, none. The cycles already deposit from 373 K in rev-vdW-DF2 (solid W17O47), 323 K in r²SCAN+rVV10 (solid W17O47) and 323 K in optB88-vdW (solid W17O47), and only the favouring of that solid keeps this from counting. How much of it would form wasn't calculated. At 300 °C rev-vdW-DF2 favours solid C after W(CH3)6, by 0.58 eV an atom; and W17O47 after O3, by 1.88 eV an atom. The model keeps such atoms on top, for another dose to remove, so a real film may be less pure, or that solid. With O2 or O3 alone, all 12 checked published processes of Co, Cu, Ni and W gave oxides, which can't grow in these cycles, so the growth of metallic W is probably false. The precursor's carbon has no sink in the model's main runs, so any that stays shuts the face, and limits the growth by assumption. A lack of deposition by the precursor alone, or a window's upper end, is therefore no sign that it's stable. In the other limit, if its carbon can also become graphite with no barrier, which may be too easy, the precursor alone first goes on depositing at 100 °C in rev-vdW-DF2. Only bare C atoms and chains become graphite, so any other fragments can jam the face, and delay that by over 100 K. At 125 °C in r²SCAN+rVV10 the cycles don't settle, but swing, and their mean is given. Such swings need the model's uniform layer, and may not be real. Near or below the simulated amounts of O*, DFT's layers rebuild the face or react, so their saturation is unsure, and a real face may go on reacting.", "rev-vdW-DF2": 473.0, "r²SCAN+rVV10": 548.0, "optB88-vdW": 548.0}, {"member": "W(CO)6", "note": "None up to 923 K in RPBE. With shared crowding, none. The cycles already deposit from 398 K in rev-vdW-DF2 (solid W17O47), 423 K in r²SCAN+rVV10 (solid W17O47) and 348 K in optB88-vdW (solid W17O47), and only the favouring of that solid keeps this from counting. How much of it would form wasn't calculated. With O2 or O3 alone, all 12 checked published processes of Co, Cu, Ni and W gave oxides, which can't grow in these cycles, so the growth of metallic W is probably false. The precursor's carbon has no sink in the model's main runs, so any that stays shuts the face, and limits the growth by assumption. A lack of deposition by the precursor alone, or a window's upper end, is therefore no sign that it's stable. In the other limit, if its carbon can also become graphite with no barrier, which may be too easy, the precursor alone still stops up to 650 °C in rev-vdW-DF2. Other residues, or fragments that don't reach bare C, can still shut the face, so that is no sign of stability either. Growth counts as self-limited at 625 to 650 °C in optB88-vdW, but may not be saturated, since at up to 100 K less the deposit rises steeply with a longer dose. Near or below the simulated amounts of O*, DFT's layers rebuild the face or react, so their saturation is unsure, and a real face may go on reacting.", "rev-vdW-DF2": 698.0, "r²SCAN+rVV10": 698.0, "optB88-vdW": 648.0}, {"member": "WH2Cp2", "note": "With shared crowding, none. The cycles already deposit from 548 K in rev-vdW-DF2 (solid W17O47), 598 K in r²SCAN+rVV10 (solid W17O47), 548 K in optB88-vdW (solid W17O47) and 473 K in RPBE (solid W17O47), and only the favouring of that solid keeps this from counting. How much of it would form wasn't calculated. At 350 °C rev-vdW-DF2 favours solid C after WH2Cp2, by 1.22 eV an atom; and W17O47 after O3, by 1.85 eV an atom. The model keeps such atoms on top, for another dose to remove, so a real film may be less pure, or that solid. With O2 or O3 alone, all 12 checked published processes of Co, Cu, Ni and W gave oxides, which can't grow in these cycles, so the growth of metallic W is probably false. As the precursor lands, a ligand already lets go of much of its hold on the metal, so its binding includes that, and its first barriers aren't those of the whole molecule. Whether a search finds such a form is partly chance, and can make similar precursors' binding differ by over 2 eV. The precursor's carbon has no sink in the model's main runs, so any that stays shuts the face, and limits the growth by assumption. A lack of deposition by the precursor alone, or a window's upper end, is therefore no sign that it's stable. In the other limit, if its carbon can also become graphite with no barrier, which may be too easy, the precursor alone first goes on depositing at 150 °C in rev-vdW-DF2. Only bare C atoms and chains become graphite, so any other fragments can jam the face, and delay that by over 100 K. Near or below the simulated amounts of O*, DFT's layers rebuild the face or react, so their saturation is unsure, and a real face may go on reacting.", "rev-vdW-DF2": 573.0, "r²SCAN+rVV10": 673.0, "optB88-vdW": 598.0, "RPBE": 598.0}], "agreement": {"margin": 25.0, "all methods but RPBE": {"on_each_member's_sign": {"agree": 5, "disagree": 0}, "on_each_pair's_order": {"agree": 7, "disagree": 0, "too_close_to_tell": 3}}, "all methods": {"on_each_member's_sign": {"agree": 5, "disagree": 0}, "on_each_pair's_order": {"agree": 7, "disagree": 0, "too_close_to_tell": 3}}, "r²SCAN+rVV10 against rev-vdW-DF2": {"on_each_member's_sign": {"agree": 5, "disagree": 0}, "on_each_pair's_order": {"agree": 7, "disagree": 0, "too_close_to_tell": 3}, "mean_difference": 65.0, "mean_absolute_difference_as_percent_of_the_mean_size": 10.3, "mean_absolute_difference_in_changes_between_members_as_percent_of_their_mean_size": 37.0}, "optB88-vdW against rev-vdW-DF2": {"on_each_member's_sign": {"agree": 5, "disagree": 0}, "on_each_pair's_order": {"agree": 9, "disagree": 0, "too_close_to_tell": 1}, "mean_difference": 5.0, "mean_absolute_difference_as_percent_of_the_mean_size": 5.5, "mean_absolute_difference_in_changes_between_members_as_percent_of_their_mean_size": 44.4}, "RPBE against rev-vdW-DF2": {"on_each_member's_sign": {"agree": 2, "disagree": 0}, "on_each_pair's_order": {"agree": 1, "disagree": 0}, "mean_difference": 138.0, "mean_absolute_difference_as_percent_of_the_mean_size": 22.1, "mean_absolute_difference_in_changes_between_members_as_percent_of_their_mean_size": 225.0}}}, {"quantity": "the lowest temperature at which one dose of the precursor by itself leaves a C atom a nm² in broken ligands, in K", "methods_and_checks": ["Our own mean-field simulations of thermal ALD on one face of the film, every 25 °C from 50 to 650 °C, with rate constants from plane-wave DFT: rev-vdW-DF2's structures and vibrations, and each functional's single points. Doses are 10 Pa of the precursor for 2 s and 100 Pa of each co-reactant for 10 s. optB88-vdW is close kin to rev-vdW-DF2, and RPBE has no dispersion, which can give a molecule a false barrier to landing. The model has only the film's own surface and buries free carbon only where a quantity says so, so it can miss the decomposition that ends a real window. It assumes that by-products never return, so that an uphill cycle can run, that a dose of Si or B limits itself, and that just one layer of a compound film can react in a cycle, and mixes freely. It also assumes that H and a co-reactant's own species don't crowd the precursor's, though in DFT's layers they do. Many windows rest on that, so a note gives rev-vdW-DF2's value with shared crowding where it differs. Each cycle has its own list of steps, whose choice can change a carbon-bearing precursor's growth hundreds of times, and decide whether there is any. A full layer can jam, since a step's products need their whole size in it, which can give a false lack of growth. Growth can be very sensitive to those sizes: making one residue 7% smaller cut one cycle's a hundredfold, and giving fragments that differ only in H their own sizes, in place of one, moved some onsets by over 200 K, in several functionals alike. Growth counts as the film's where it's near its composition, the precursor doesn't go on depositing with its residues, and no one foreign solid stays favoured, with over one atom a nm² of its foreign elements on the face, through all the doses (in unlimited growth, the precursor's) of the last cycle, or of most of the last ones where they swing. One usually is after some dose, so a real film may be impure. Growth doesn't count as self-limited where a longer dose of the precursor, or of a co-reactant with Al or Zn, was found to raise the deposit steeply, to several layers. All four functionals put every checked deposition from a halide, a carbonyl or RuO4 too far uphill, by about half of its enthalpy's mean size, so a lack of growth, or etching, may be false even where they agree. This model missed our pass mark against published processes (70% of each outcome right, and temperatures within 50 K, better than guessing their median and 75% in order). So did an earlier version, whose cases guided its changes. It ran at its own doses, on flat faces, and is fitted to no case, but wasn't built blind to any. Growth counted, self-limited or not, at any temperature that the paper tried, unless one foreign solid stayed favoured. The figures are rev-vdW-DF2's. Its new cases are too few for a pass. Of 6 processes that grew the metal, it grew it in 3, but all of those are just old cases with one more dose. In 6 that grew an oxide or a nitride, it grew no metal, but nothing else either. For 7 precursors, its temperatures of decomposition were a mean 219 K from the published ones (42% of the absolute temperature; +162 K with its sign), or 120 K (23%; +40 K) if their carbon can become graphite, against 85 K for guessing their median. Many of the published ones are only upper bounds, and one is disputed. On the old cases, which are no test of the changes, it grew the metal in 19 of the 24 that did (RPBE in 4, and rev-vdW-DF2 in 2 if every adsorbate crowds every other), and wrongly in 3 of the 11 that didn't. It was off by 78 K (16%; +58 K) in 18 lowest reported temperatures of growth, against 47 K for guessing, and by 267 K (50%; +255 K) in 8 of decomposition, or 126 K (24%; +37 K) with graphite, against 86 K. Temperatures outside 50 to 650 °C count as those ends, and without graphite 9 of the 15 precursors didn't decompose below 650 °C. Most of the processes that grew the metal burn the ligands of Ru, Rh or Ir, and none confirms the model's growth from a chloride, or of a silicide or an aluminide. The model also missed our pass mark on published processes for Co, Cu, Ni, Pt, W and four nitrides, with no silicide or aluminide among them. They were listed beforehand, but the model was then changed after runs on closely related cycles, and a few weren't calculated. In rev-vdW-DF2 it grew the metal in 13 of 15 that did (7 if every adsorbate crowds every other, and 4 in RPBE), though two of those were only a Cu precursor's own decomposition. The count stayed at 13 until more of nitrogen's steps were added, which made it 14, but that came after these results had been seen, so the gain is no test. It grew the metal in just 2 of 12 more that had been set aside as poorer tests. It grew a conducting nitride in 2 of 10 that did, and only from 450 °C. Of 28 that gave an oxide, another nitride or nothing, it wrongly grew the conductor in 11 (4 with that crowding), and nothing in 14. With O₂ or O₃ as the only co-reactant, all 12 processes of Co, Cu, Ni and W really gave oxides, but it gave the metal in 7. It was off by a mean 122 K (23% of the absolute temperature; +89 K with its sign) in 11 lowest reported temperatures of growth, most of all on the nitrides, against 79 K for guessing their median. In 11 temperatures of decomposition, many only bounds and none on Cu or Ni, it was off by 264 K (51%; +264 K), or 135 K (26%; +84 K) with graphite, against 66 K. Those figures count as 650 °C the 2 that didn't grow below that, and the 7 that didn't decompose (1 with graphite)."], "members": [{"member": "W((CH3)3CN)2(N(CH3)2)2", "note": "Perhaps lower in rev-vdW-DF2, r²SCAN+rVV10, optB88-vdW and RPBE. The precursor's carbon has no sink in the model's main runs, so any that stays shuts the face, and limits the growth by assumption. A lack of deposition by the precursor alone, or a window's upper end, is therefore no sign that it's stable. In the other limit, if its carbon can also become graphite with no barrier, which may be too easy, the precursor alone first goes on depositing at 450 °C in rev-vdW-DF2. Only bare C atoms and chains become graphite, so any other fragments can jam the face, and delay that by over 100 K.", "rev-vdW-DF2": 323.0, "r²SCAN+rVV10": 323.0, "optB88-vdW": 323.0, "RPBE": 323.0}, {"member": "W(C6H6)2", "note": "None up to 923 K in RPBE. Perhaps lower in rev-vdW-DF2, r²SCAN+rVV10 and optB88-vdW. The precursor's carbon has no sink in the model's main runs, so any that stays shuts the face, and limits the growth by assumption. A lack of deposition by the precursor alone, or a window's upper end, is therefore no sign that it's stable. In the other limit, if its carbon can also become graphite with no barrier, which may be too easy, the precursor alone first goes on depositing at 200 °C in rev-vdW-DF2. Only bare C atoms and chains become graphite, so any other fragments can jam the face, and delay that by over 100 K.", "rev-vdW-DF2": 323.0, "r²SCAN+rVV10": 323.0, "optB88-vdW": 323.0}, {"member": "W(CH3)6", "note": "None up to 923 K in RPBE. Perhaps lower in rev-vdW-DF2, r²SCAN+rVV10 and optB88-vdW. The precursor's carbon has no sink in the model's main runs, so any that stays shuts the face, and limits the growth by assumption. A lack of deposition by the precursor alone, or a window's upper end, is therefore no sign that it's stable. In the other limit, if its carbon can also become graphite with no barrier, which may be too easy, the precursor alone first goes on depositing at 100 °C in rev-vdW-DF2. Only bare C atoms and chains become graphite, so any other fragments can jam the face, and delay that by over 100 K.", "rev-vdW-DF2": 323.0, "r²SCAN+rVV10": 323.0, "optB88-vdW": 323.0}, {"member": "W(CO)6", "note": "None up to 923 K in RPBE. Perhaps lower in r²SCAN+rVV10 and optB88-vdW. The precursor's carbon has no sink in the model's main runs, so any that stays shuts the face, and limits the growth by assumption. A lack of deposition by the precursor alone, or a window's upper end, is therefore no sign that it's stable. In the other limit, if its carbon can also become graphite with no barrier, which may be too easy, the precursor alone still stops up to 650 °C in rev-vdW-DF2. Other residues, or fragments that don't reach bare C, can still shut the face, so that is no sign of stability either. Near or below the simulated amounts of O*, DFT's layers rebuild the face or react, so their saturation is unsure, and a real face may go on reacting.", "rev-vdW-DF2": 548.0, "r²SCAN+rVV10": 323.0, "optB88-vdW": 323.0}, {"member": "WH2Cp2", "note": "Perhaps lower in rev-vdW-DF2, r²SCAN+rVV10, optB88-vdW and RPBE. As the precursor lands, a ligand already lets go of much of its hold on the metal, so its binding includes that, and its first barriers aren't those of the whole molecule. Whether a search finds such a form is partly chance, and can make similar precursors' binding differ by over 2 eV. The precursor's carbon has no sink in the model's main runs, so any that stays shuts the face, and limits the growth by assumption. A lack of deposition by the precursor alone, or a window's upper end, is therefore no sign that it's stable. In the other limit, if its carbon can also become graphite with no barrier, which may be too easy, the precursor alone first goes on depositing at 150 °C in rev-vdW-DF2. Only bare C atoms and chains become graphite, so any other fragments can jam the face, and delay that by over 100 K.", "rev-vdW-DF2": 323.0, "r²SCAN+rVV10": 323.0, "optB88-vdW": 323.0, "RPBE": 323.0}], "agreement": {"margin": 25.0, "all methods but RPBE": {"on_each_member's_sign": {"agree": 5, "disagree": 0}, "on_each_pair's_order": {"agree": 0, "disagree": 0, "too_close_to_tell": 10}}, "all methods": {"on_each_member's_sign": {"agree": 5, "disagree": 0}, "on_each_pair's_order": {"agree": 0, "disagree": 0, "too_close_to_tell": 10}}, "r²SCAN+rVV10 against rev-vdW-DF2": {"on_each_member's_sign": {"agree": 5, "disagree": 0}, "on_each_pair's_order": {"agree": 0, "disagree": 0, "too_close_to_tell": 10}, "mean_difference": -45.0, "mean_absolute_difference_as_percent_of_the_mean_size": 12.2, "mean_absolute_difference_in_changes_between_members_as_percent_of_their_mean_size": 100.0}, "optB88-vdW against rev-vdW-DF2": {"on_each_member's_sign": {"agree": 5, "disagree": 0}, "on_each_pair's_order": {"agree": 0, "disagree": 0, "too_close_to_tell": 10}, "mean_difference": -45.0, "mean_absolute_difference_as_percent_of_the_mean_size": 12.2, "mean_absolute_difference_in_changes_between_members_as_percent_of_their_mean_size": 100.0}, "RPBE against rev-vdW-DF2": {"on_each_member's_sign": {"agree": 2, "disagree": 0}, "on_each_pair's_order": {"agree": 0, "disagree": 0, "too_close_to_tell": 1}, "mean_difference": 0.0, "mean_absolute_difference_as_percent_of_the_mean_size": 0.0, "mean_absolute_difference_in_changes_between_members_as_percent_of_their_mean_size": null}}}, {"quantity": "the lowest temperature at which the precursor by itself goes on depositing if its carbon can also become graphite with no barrier, in K", "methods_and_checks": ["Our own mean-field simulations of thermal ALD on one face of the film, every 25 °C from 50 to 650 °C, with rate constants from plane-wave DFT: rev-vdW-DF2's structures and vibrations, and each functional's single points. Doses are 10 Pa of the precursor for 2 s and 100 Pa of each co-reactant for 10 s. optB88-vdW is close kin to rev-vdW-DF2, and RPBE has no dispersion, which can give a molecule a false barrier to landing. The model has only the film's own surface and buries free carbon only where a quantity says so, so it can miss the decomposition that ends a real window. It assumes that by-products never return, so that an uphill cycle can run, that a dose of Si or B limits itself, and that just one layer of a compound film can react in a cycle, and mixes freely. It also assumes that H and a co-reactant's own species don't crowd the precursor's, though in DFT's layers they do. Many windows rest on that, so a note gives rev-vdW-DF2's value with shared crowding where it differs. Each cycle has its own list of steps, whose choice can change a carbon-bearing precursor's growth hundreds of times, and decide whether there is any. A full layer can jam, since a step's products need their whole size in it, which can give a false lack of growth. Growth can be very sensitive to those sizes: making one residue 7% smaller cut one cycle's a hundredfold, and giving fragments that differ only in H their own sizes, in place of one, moved some onsets by over 200 K, in several functionals alike. Growth counts as the film's where it's near its composition, the precursor doesn't go on depositing with its residues, and no one foreign solid stays favoured, with over one atom a nm² of its foreign elements on the face, through all the doses (in unlimited growth, the precursor's) of the last cycle, or of most of the last ones where they swing. One usually is after some dose, so a real film may be impure. Growth doesn't count as self-limited where a longer dose of the precursor, or of a co-reactant with Al or Zn, was found to raise the deposit steeply, to several layers. All four functionals put every checked deposition from a halide, a carbonyl or RuO4 too far uphill, by about half of its enthalpy's mean size, so a lack of growth, or etching, may be false even where they agree. This model missed our pass mark against published processes (70% of each outcome right, and temperatures within 50 K, better than guessing their median and 75% in order). So did an earlier version, whose cases guided its changes. It ran at its own doses, on flat faces, and is fitted to no case, but wasn't built blind to any. Growth counted, self-limited or not, at any temperature that the paper tried, unless one foreign solid stayed favoured. The figures are rev-vdW-DF2's. Its new cases are too few for a pass. Of 6 processes that grew the metal, it grew it in 3, but all of those are just old cases with one more dose. In 6 that grew an oxide or a nitride, it grew no metal, but nothing else either. For 7 precursors, its temperatures of decomposition were a mean 219 K from the published ones (42% of the absolute temperature; +162 K with its sign), or 120 K (23%; +40 K) if their carbon can become graphite, against 85 K for guessing their median. Many of the published ones are only upper bounds, and one is disputed. On the old cases, which are no test of the changes, it grew the metal in 19 of the 24 that did (RPBE in 4, and rev-vdW-DF2 in 2 if every adsorbate crowds every other), and wrongly in 3 of the 11 that didn't. It was off by 78 K (16%; +58 K) in 18 lowest reported temperatures of growth, against 47 K for guessing, and by 267 K (50%; +255 K) in 8 of decomposition, or 126 K (24%; +37 K) with graphite, against 86 K. Temperatures outside 50 to 650 °C count as those ends, and without graphite 9 of the 15 precursors didn't decompose below 650 °C. Most of the processes that grew the metal burn the ligands of Ru, Rh or Ir, and none confirms the model's growth from a chloride, or of a silicide or an aluminide. The model also missed our pass mark on published processes for Co, Cu, Ni, Pt, W and four nitrides, with no silicide or aluminide among them. They were listed beforehand, but the model was then changed after runs on closely related cycles, and a few weren't calculated. In rev-vdW-DF2 it grew the metal in 13 of 15 that did (7 if every adsorbate crowds every other, and 4 in RPBE), though two of those were only a Cu precursor's own decomposition. The count stayed at 13 until more of nitrogen's steps were added, which made it 14, but that came after these results had been seen, so the gain is no test. It grew the metal in just 2 of 12 more that had been set aside as poorer tests. It grew a conducting nitride in 2 of 10 that did, and only from 450 °C. Of 28 that gave an oxide, another nitride or nothing, it wrongly grew the conductor in 11 (4 with that crowding), and nothing in 14. With O₂ or O₃ as the only co-reactant, all 12 processes of Co, Cu, Ni and W really gave oxides, but it gave the metal in 7. It was off by a mean 122 K (23% of the absolute temperature; +89 K with its sign) in 11 lowest reported temperatures of growth, most of all on the nitrides, against 79 K for guessing their median. In 11 temperatures of decomposition, many only bounds and none on Cu or Ni, it was off by 264 K (51%; +264 K), or 135 K (26%; +84 K) with graphite, against 66 K. Those figures count as 650 °C the 2 that didn't grow below that, and the 7 that didn't decompose (1 with graphite)."], "members": [{"member": "W((CH3)3CN)2(N(CH3)2)2", "note": "No temperature can be given in RPBE. The precursor's carbon has no sink in the model's main runs, so any that stays shuts the face, and limits the growth by assumption. A lack of deposition by the precursor alone, or a window's upper end, is therefore no sign that it's stable. In the other limit, if its carbon can also become graphite with no barrier, which may be too easy, the precursor alone first goes on depositing at 450 °C in rev-vdW-DF2. Only bare C atoms and chains become graphite, so any other fragments can jam the face, and delay that by over 100 K.", "rev-vdW-DF2": 723.0, "r²SCAN+rVV10": 798.0, "optB88-vdW": 723.0}, {"member": "W(C6H6)2", "note": "No temperature can be given in RPBE. The precursor's carbon has no sink in the model's main runs, so any that stays shuts the face, and limits the growth by assumption. A lack of deposition by the precursor alone, or a window's upper end, is therefore no sign that it's stable. In the other limit, if its carbon can also become graphite with no barrier, which may be too easy, the precursor alone first goes on depositing at 200 °C in rev-vdW-DF2. Only bare C atoms and chains become graphite, so any other fragments can jam the face, and delay that by over 100 K.", "rev-vdW-DF2": 473.0, "r²SCAN+rVV10": 498.0, "optB88-vdW": 423.0}, {"member": "W(CH3)6", "note": "No temperature can be given in RPBE. With shared crowding, 423 K. The precursor's carbon has no sink in the model's main runs, so any that stays shuts the face, and limits the growth by assumption. A lack of deposition by the precursor alone, or a window's upper end, is therefore no sign that it's stable. In the other limit, if its carbon can also become graphite with no barrier, which may be too easy, the precursor alone first goes on depositing at 100 °C in rev-vdW-DF2. Only bare C atoms and chains become graphite, so any other fragments can jam the face, and delay that by over 100 K.", "rev-vdW-DF2": 373.0, "r²SCAN+rVV10": 398.0, "optB88-vdW": 373.0}, {"member": "W(CO)6", "note": "No temperature can be given in rev-vdW-DF2, r²SCAN+rVV10, optB88-vdW and RPBE. The precursor's carbon has no sink in the model's main runs, so any that stays shuts the face, and limits the growth by assumption. A lack of deposition by the precursor alone, or a window's upper end, is therefore no sign that it's stable. In the other limit, if its carbon can also become graphite with no barrier, which may be too easy, the precursor alone still stops up to 650 °C in rev-vdW-DF2. Other residues, or fragments that don't reach bare C, can still shut the face, so that is no sign of stability either. Near or below the simulated amounts of O*, DFT's layers rebuild the face or react, so their saturation is unsure, and a real face may go on reacting."}, {"member": "WH2Cp2", "note": "With shared crowding, 448 K. As the precursor lands, a ligand already lets go of much of its hold on the metal, so its binding includes that, and its first barriers aren't those of the whole molecule. Whether a search finds such a form is partly chance, and can make similar precursors' binding differ by over 2 eV. The precursor's carbon has no sink in the model's main runs, so any that stays shuts the face, and limits the growth by assumption. A lack of deposition by the precursor alone, or a window's upper end, is therefore no sign that it's stable. In the other limit, if its carbon can also become graphite with no barrier, which may be too easy, the precursor alone first goes on depositing at 150 °C in rev-vdW-DF2. Only bare C atoms and chains become graphite, so any other fragments can jam the face, and delay that by over 100 K.", "rev-vdW-DF2": 423.0, "r²SCAN+rVV10": 448.0, "optB88-vdW": 423.0, "RPBE": 373.0}], "agreement": {"margin": 25.0, "all methods but RPBE": {"on_each_member's_sign": {"agree": 4, "disagree": 0}, "on_each_pair's_order": {"agree": 5, "disagree": 0, "too_close_to_tell": 1}}, "all methods": {"on_each_member's_sign": {"agree": 4, "disagree": 0}, "on_each_pair's_order": {"agree": 5, "disagree": 0, "too_close_to_tell": 1}}, "r²SCAN+rVV10 against rev-vdW-DF2": {"on_each_member's_sign": {"agree": 4, "disagree": 0}, "on_each_pair's_order": {"agree": 6, "disagree": 0}, "mean_difference": 37.5, "mean_absolute_difference_as_percent_of_the_mean_size": 7.5, "mean_absolute_difference_in_changes_between_members_as_percent_of_their_mean_size": 13.6}, "optB88-vdW against rev-vdW-DF2": {"on_each_member's_sign": {"agree": 4, "disagree": 0}, "on_each_pair's_order": {"agree": 5, "disagree": 0, "too_close_to_tell": 1}, "mean_difference": -12.5, "mean_absolute_difference_as_percent_of_the_mean_size": 2.5, "mean_absolute_difference_in_changes_between_members_as_percent_of_their_mean_size": 13.6}}}, {"quantity": "the width of the film's window of self-limited growth up to 400 °C, in K (25 for each temperature in it)", "methods_and_checks": ["Our own mean-field simulations of thermal ALD on one face of the film, every 25 °C from 50 to 650 °C, with rate constants from plane-wave DFT: rev-vdW-DF2's structures and vibrations, and each functional's single points. Doses are 10 Pa of the precursor for 2 s and 100 Pa of each co-reactant for 10 s. optB88-vdW is close kin to rev-vdW-DF2, and RPBE has no dispersion, which can give a molecule a false barrier to landing. The model has only the film's own surface and buries free carbon only where a quantity says so, so it can miss the decomposition that ends a real window. It assumes that by-products never return, so that an uphill cycle can run, that a dose of Si or B limits itself, and that just one layer of a compound film can react in a cycle, and mixes freely. It also assumes that H and a co-reactant's own species don't crowd the precursor's, though in DFT's layers they do. Many windows rest on that, so a note gives rev-vdW-DF2's value with shared crowding where it differs. Each cycle has its own list of steps, whose choice can change a carbon-bearing precursor's growth hundreds of times, and decide whether there is any. A full layer can jam, since a step's products need their whole size in it, which can give a false lack of growth. Growth can be very sensitive to those sizes: making one residue 7% smaller cut one cycle's a hundredfold, and giving fragments that differ only in H their own sizes, in place of one, moved some onsets by over 200 K, in several functionals alike. Growth counts as the film's where it's near its composition, the precursor doesn't go on depositing with its residues, and no one foreign solid stays favoured, with over one atom a nm² of its foreign elements on the face, through all the doses (in unlimited growth, the precursor's) of the last cycle, or of most of the last ones where they swing. One usually is after some dose, so a real film may be impure. Growth doesn't count as self-limited where a longer dose of the precursor, or of a co-reactant with Al or Zn, was found to raise the deposit steeply, to several layers. All four functionals put every checked deposition from a halide, a carbonyl or RuO4 too far uphill, by about half of its enthalpy's mean size, so a lack of growth, or etching, may be false even where they agree. This model missed our pass mark against published processes (70% of each outcome right, and temperatures within 50 K, better than guessing their median and 75% in order). So did an earlier version, whose cases guided its changes. It ran at its own doses, on flat faces, and is fitted to no case, but wasn't built blind to any. Growth counted, self-limited or not, at any temperature that the paper tried, unless one foreign solid stayed favoured. The figures are rev-vdW-DF2's. Its new cases are too few for a pass. Of 6 processes that grew the metal, it grew it in 3, but all of those are just old cases with one more dose. In 6 that grew an oxide or a nitride, it grew no metal, but nothing else either. For 7 precursors, its temperatures of decomposition were a mean 219 K from the published ones (42% of the absolute temperature; +162 K with its sign), or 120 K (23%; +40 K) if their carbon can become graphite, against 85 K for guessing their median. Many of the published ones are only upper bounds, and one is disputed. On the old cases, which are no test of the changes, it grew the metal in 19 of the 24 that did (RPBE in 4, and rev-vdW-DF2 in 2 if every adsorbate crowds every other), and wrongly in 3 of the 11 that didn't. It was off by 78 K (16%; +58 K) in 18 lowest reported temperatures of growth, against 47 K for guessing, and by 267 K (50%; +255 K) in 8 of decomposition, or 126 K (24%; +37 K) with graphite, against 86 K. Temperatures outside 50 to 650 °C count as those ends, and without graphite 9 of the 15 precursors didn't decompose below 650 °C. Most of the processes that grew the metal burn the ligands of Ru, Rh or Ir, and none confirms the model's growth from a chloride, or of a silicide or an aluminide. The model also missed our pass mark on published processes for Co, Cu, Ni, Pt, W and four nitrides, with no silicide or aluminide among them. They were listed beforehand, but the model was then changed after runs on closely related cycles, and a few weren't calculated. In rev-vdW-DF2 it grew the metal in 13 of 15 that did (7 if every adsorbate crowds every other, and 4 in RPBE), though two of those were only a Cu precursor's own decomposition. The count stayed at 13 until more of nitrogen's steps were added, which made it 14, but that came after these results had been seen, so the gain is no test. It grew the metal in just 2 of 12 more that had been set aside as poorer tests. It grew a conducting nitride in 2 of 10 that did, and only from 450 °C. Of 28 that gave an oxide, another nitride or nothing, it wrongly grew the conductor in 11 (4 with that crowding), and nothing in 14. With O₂ or O₃ as the only co-reactant, all 12 processes of Co, Cu, Ni and W really gave oxides, but it gave the metal in 7. It was off by a mean 122 K (23% of the absolute temperature; +89 K with its sign) in 11 lowest reported temperatures of growth, most of all on the nitrides, against 79 K for guessing their median. In 11 temperatures of decomposition, many only bounds and none on Cu or Ni, it was off by 264 K (51%; +264 K), or 135 K (26%; +84 K) with graphite, against 66 K. Those figures count as 650 °C the 2 that didn't grow below that, and the 7 that didn't decompose (1 with graphite)."], "members": [{"member": "W((CH3)3CN)2(N(CH3)2)2", "note": "With O2 or O3 alone, all 12 checked published processes of Co, Cu, Ni and W gave oxides, which can't grow in these cycles, so the growth of metallic W is probably false. The precursor's carbon has no sink in the model's main runs, so any that stays shuts the face, and limits the growth by assumption. A lack of deposition by the precursor alone, or a window's upper end, is therefore no sign that it's stable. In the other limit, if its carbon can also become graphite with no barrier, which may be too easy, the precursor alone first goes on depositing at 450 °C in rev-vdW-DF2. Only bare C atoms and chains become graphite, so any other fragments can jam the face, and delay that by over 100 K. Near or below the simulated amounts of O*, DFT's layers rebuild the face or react, so their saturation is unsure, and a real face may go on reacting.", "rev-vdW-DF2": 0.0, "r²SCAN+rVV10": 0.0, "optB88-vdW": 0.0, "RPBE": 0.0}, {"member": "W(C6H6)2", "note": "With shared crowding, 0 K. The precursor's own deposition leaves 0 K of rev-vdW-DF2's window if its carbon can also become graphite with no barrier. At 400 °C rev-vdW-DF2 favours solid WC after W(C6H6)2, by 0.41 eV an atom; and W17O47 after O3, by 1.81 eV an atom. The model keeps such atoms on top, for another dose to remove, so a real film may be less pure, or that solid. With O2 or O3 alone, all 12 checked published processes of Co, Cu, Ni and W gave oxides, which can't grow in these cycles, so the growth of metallic W is probably false. The precursor's carbon has no sink in the model's main runs, so any that stays shuts the face, and limits the growth by assumption. A lack of deposition by the precursor alone, or a window's upper end, is therefore no sign that it's stable. In the other limit, if its carbon can also become graphite with no barrier, which may be too easy, the precursor alone first goes on depositing at 200 °C in rev-vdW-DF2. Only bare C atoms and chains become graphite, so any other fragments can jam the face, and delay that by over 100 K. Near or below the simulated amounts of O*, DFT's layers rebuild the face or react, so their saturation is unsure, and a real face may go on reacting.", "rev-vdW-DF2": 25.0, "r²SCAN+rVV10": 0.0, "optB88-vdW": 50.0, "RPBE": 0.0}, {"member": "W(CH3)6", "note": "With shared crowding, 0 K. The precursor's own deposition leaves 0 K of rev-vdW-DF2's window if its carbon can also become graphite with no barrier. At 300 °C rev-vdW-DF2 favours solid C after W(CH3)6, by 0.58 eV an atom; and W17O47 after O3, by 1.88 eV an atom. The model keeps such atoms on top, for another dose to remove, so a real film may be less pure, or that solid. With O2 or O3 alone, all 12 checked published processes of Co, Cu, Ni and W gave oxides, which can't grow in these cycles, so the growth of metallic W is probably false. The precursor's carbon has no sink in the model's main runs, so any that stays shuts the face, and limits the growth by assumption. A lack of deposition by the precursor alone, or a window's upper end, is therefore no sign that it's stable. In the other limit, if its carbon can also become graphite with no barrier, which may be too easy, the precursor alone first goes on depositing at 100 °C in rev-vdW-DF2. Only bare C atoms and chains become graphite, so any other fragments can jam the face, and delay that by over 100 K. At 125 °C in r²SCAN+rVV10 the cycles don't settle, but swing, and their mean is given. Such swings need the model's uniform layer, and may not be real. Near or below the simulated amounts of O*, DFT's layers rebuild the face or react, so their saturation is unsure, and a real face may go on reacting.", "rev-vdW-DF2": 225.0, "r²SCAN+rVV10": 150.0, "optB88-vdW": 150.0, "RPBE": 0.0}, {"member": "W(CO)6", "note": "With O2 or O3 alone, all 12 checked published processes of Co, Cu, Ni and W gave oxides, which can't grow in these cycles, so the growth of metallic W is probably false. The precursor's carbon has no sink in the model's main runs, so any that stays shuts the face, and limits the growth by assumption. A lack of deposition by the precursor alone, or a window's upper end, is therefore no sign that it's stable. In the other limit, if its carbon can also become graphite with no barrier, which may be too easy, the precursor alone still stops up to 650 °C in rev-vdW-DF2. Other residues, or fragments that don't reach bare C, can still shut the face, so that is no sign of stability either. Growth counts as self-limited at 625 to 650 °C in optB88-vdW, but may not be saturated, since at up to 100 K less the deposit rises steeply with a longer dose. Near or below the simulated amounts of O*, DFT's layers rebuild the face or react, so their saturation is unsure, and a real face may go on reacting.", "rev-vdW-DF2": 0.0, "r²SCAN+rVV10": 0.0, "optB88-vdW": 50.0, "RPBE": 0.0}, {"member": "WH2Cp2", "note": "With shared crowding, 0 K. The precursor's own deposition leaves 0 K of rev-vdW-DF2's window if its carbon can also become graphite with no barrier. At 350 °C rev-vdW-DF2 favours solid C after WH2Cp2, by 1.22 eV an atom; and W17O47 after O3, by 1.85 eV an atom. The model keeps such atoms on top, for another dose to remove, so a real film may be less pure, or that solid. With O2 or O3 alone, all 12 checked published processes of Co, Cu, Ni and W gave oxides, which can't grow in these cycles, so the growth of metallic W is probably false. As the precursor lands, a ligand already lets go of much of its hold on the metal, so its binding includes that, and its first barriers aren't those of the whole molecule. Whether a search finds such a form is partly chance, and can make similar precursors' binding differ by over 2 eV. The precursor's carbon has no sink in the model's main runs, so any that stays shuts the face, and limits the growth by assumption. A lack of deposition by the precursor alone, or a window's upper end, is therefore no sign that it's stable. In the other limit, if its carbon can also become graphite with no barrier, which may be too easy, the precursor alone first goes on depositing at 150 °C in rev-vdW-DF2. Only bare C atoms and chains become graphite, so any other fragments can jam the face, and delay that by over 100 K. Near or below the simulated amounts of O*, DFT's layers rebuild the face or react, so their saturation is unsure, and a real face may go on reacting.", "rev-vdW-DF2": 125.0, "r²SCAN+rVV10": 25.0, "optB88-vdW": 100.0, "RPBE": 100.0}], "agreement": {"margin": 25.0, "all methods but RPBE": {"on_each_member's_sign": {"agree": 1, "disagree": 0, "too_close_to_tell": 4}, "on_each_pair's_order": {"agree": 4, "disagree": 0, "too_close_to_tell": 6}}, "all methods": {"on_each_member's_sign": {"agree": 0, "disagree": 0, "too_close_to_tell": 5}, "on_each_pair's_order": {"agree": 0, "disagree": 1, "too_close_to_tell": 9}}, "r²SCAN+rVV10 against rev-vdW-DF2": {"on_each_member's_sign": {"agree": 1, "disagree": 0, "too_close_to_tell": 4}, "on_each_pair's_order": {"agree": 4, "disagree": 0, "too_close_to_tell": 6}, "mean_difference": -40.0, "mean_absolute_difference_as_percent_of_the_mean_size": 53.3, "mean_absolute_difference_in_changes_between_members_as_percent_of_their_mean_size": 47.8}, "optB88-vdW against rev-vdW-DF2": {"on_each_member's_sign": {"agree": 2, "disagree": 0, "too_close_to_tell": 3}, "on_each_pair's_order": {"agree": 7, "disagree": 0, "too_close_to_tell": 3}, "mean_difference": -5.0, "mean_absolute_difference_as_percent_of_the_mean_size": 46.7, "mean_absolute_difference_in_changes_between_members_as_percent_of_their_mean_size": 52.2}, "RPBE against rev-vdW-DF2": {"on_each_member's_sign": {"agree": 1, "disagree": 0, "too_close_to_tell": 4}, "on_each_pair's_order": {"agree": 3, "disagree": 1, "too_close_to_tell": 6}, "mean_difference": -55.0, "mean_absolute_difference_as_percent_of_the_mean_size": 73.3, "mean_absolute_difference_in_changes_between_members_as_percent_of_their_mean_size": 82.6}}}]}